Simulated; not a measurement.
{"property": "ideal tensile strength", "host": "C", "host_structure": "diamond-cubic", "load": "tension along [2 2 1]", "series": ["Ideal strengths of diamond-cubic C", "The ideal strength of diamond-cubic crystals in tension along [2 2 1]"], "definition": "The crystal is stretched along [2 2 1], which is z, with its atoms and the other five stresses relaxed. The x axis is along [1 -1 0]. The ideal strength is the first peak of the true stress against the engineering strain, along a path that keeps the cell's periodicity and the symmetry that the load leaves. It is an upper bound for a crystal with no defects, and real ones usually fail far below it.", "method": "r²SCAN, PBEsol and RPBE each relaxed the crystal and followed its own path, in VASP 6.6.1 (a patched build), in a cell of 2 atoms with 21,952 k-points and Gaussian smearing of 0.1 eV. All values are from plane waves to 600 eV and the PAW dataset C_GW_new. Stresses were corrected for the basis's Pulay stress. An optimiser of ours relaxed whatever the load's symmetry leaves free, until what was left should change the stress by about 1% or 0.02 GPa, though a point, even the peak, can be some 6% high where the crystal is about to give way. The highest point was then nudged, within that symmetry, and relaxed again more tightly. A fall of under 2% or 0.03 GPa isn't counted as a peak. The peak is the highest calculated point, so its strain can be off by half a step, and its stress can be about 2% low. HSE06 is a single point at r²SCAN's peak, on 512 k-points. Its stress is the slope of its energy along that path, with r²SCAN's change to the finer mesh added, so it only estimates its own peak. The runs had no spin. r²SCAN's path was tested near its highest stress, and further back if it was unstable there. The test took the phonons by finite displacements (Phonopy), at the 16 wavevectors of a supercell of 32 atoms with 168 k-points, and long waves in every direction from the elastic constants under that stress. It misses instabilities at other wavevectors, and any that has healed by that strain. Wavevectors are in the conventional cell's reciprocal vectors. Gaps are those on the k-mesh. There is no spin–orbit coupling, zero-point motion or temperature.", "known_errors": "On the cases calculated so far, the main method missed its check against published measurements, most of them taken from abstracts or at second hand: the limit in tension should be at least the strength of the best whiskers, nanowires and sheets, and was 2.4 times that at the median of 31 axes. But it was over 10% below in 5, mostly fcc metals along [1 1 0], whose measurements are themselves doubtful. Over all, the order was right in 84% of the pairs whose measurements differ by over 30%. In a sample of cases, a finer k-mesh with less smearing moved most peaks by under 1%, but several metals' by up to 7%. Where a curve pauses, the mesh can also decide whether that pause counts as the first peak, and so change the value severalfold. Single points in a second code, our DFT code, on the same structures gave most peak stresses within 2%, and all over 1 GPa within 6%. Where PBEsol's peak was estimated in the same way as HSE06's, as a test, it missed that functional's own by 1% at the median, but by over 10% in a few cases.", "peak_stress_GPa": {"r2SCAN": 91.0, "PBEsol": 93.1, "RPBE": 83.5, "HSE06": 103.5}, "agreement": "The methods span 20 GPa, or 22% of their mean size.", "strain_at_the_peak_percent": {"r2SCAN": 13.8, "PBEsol": 13.9, "RPBE": 13.2}, "how_the_path_ends": {"r2SCAN, PBEsol and RPBE": "The stress passes through a smooth peak."}, "earlier_instability": "In r²SCAN no tested phonon or long wave is clearly unstable at a strain of 12.5%, where the stress is 100% of its highest.", "peak_stress_over_modulus_under_this_load_r2SCAN": 0.075, "unstrained_crystal": {"space_group": "Fd-3m (227)", "conventional_cell_to_which_the_indices_refer": {"r2SCAN": {"a_ang": 3.558}, "PBEsol": {"a_ang": 3.554}, "RPBE": {"a_ang": 3.588}}, "modulus_under_this_load_from_the_elastic_constants_r2SCAN_GPa": 1217, "the_same_from_a_parabola_through_the_path's_first_three_points_r2SCAN_GPa": 1218, "structure_r2SCAN": {"cell_ang": [[-1.258, -1.258, 1.779], [1.258, -1.258, 1.779], [0.0, 0.839, 2.372]], "atoms_ang": ["C 0.000 0.000 0.000", "C 0.000 -0.419 1.483"]}}, "path_r2SCAN": {"columns": ["strain_percent", "stress_GPa", "energy_meV_per_atom", "volume_change_percent", "strain_along_x_percent", "strain_along_y_percent", "the_C–C_bond_that_stretches_most_ang", "gap_eV"], "rows": ["0.0 | -0.04 | 0.0 | 0.0 | 0.0 | 0.0 | 1.541 | 4.36", "1.0 | 11.7 | 2.0 | 0.9 | 0.0 | -0.1 | 1.555 | 4.23", "2.5 | 28.0 | 12.5 | 2.3 | -0.1 | -0.2 | 1.576 | 4.01", "5.0 | 51.2 | 47.3 | 4.5 | -0.1 | -0.3 | 1.614 | 3.59", "7.5 | 69.6 | 100.3 | 6.8 | -0.2 | -0.5 | 1.657 | 3.08", "10.0 | 83.0 | 166.9 | 9.1 | -0.3 | -0.6 | 1.707 | 2.56", "12.5 | 91.0 | 242.6 | 11.3 | -0.3 | -0.7 | 1.764 | 1.83", "13.8 | 91.0 | 281.9 | 12.4 | -0.4 | -0.8 | 1.803 | 1.04", "14.4 | 90.6 | 301.3 | 12.9 | -0.4 | -0.9 | 1.821 | 0.68", "15.0 | 87.0 | 320.5 | 13.4 | -0.5 | -0.9 | 1.85 | 0.05"]}, "tests_of_stability_r2SCAN": {"columns": ["strain_percent", "lowest_phonon", "stiffness_of_the_softest_long_wave_GPa"], "rows": ["12.5 | 14.18 THz at q = (0.5, 0.5, 0) | 130.9"]}, "path_PBEsol_strain_percent_and_stress_GPa": "0.0 0.0; 1.0 11.5; 2.5 27.5; 5.0 50.5; 7.5 69.1; 10.0 83.0; 12.5 91.9; 13.9 93.1; 15.0 93.0; 15.6 90.2", "path_RPBE_strain_percent_and_stress_GPa": "0.0 0.01; 1.0 10.9; 2.5 25.9; 5.0 47.3; 7.5 64.3; 10.0 76.6; 12.5 83.1; 13.2 83.5; 13.8 83.1; 14.4 82.5; 15.0 77.8", "at_the_highest_stress_r2SCAN": {"space_group": "C2/m (12)", "stresses_xx_yy_zz_yz_xz_xy_GPa_tension_positive": [-0.07, -0.01, 91.0, 0.01, 0.0, 0.0], "bonds_in_the_cell_with_their_lengths_unstrained_and_here_ang": ["1 C–C: 1.54 to 1.80", "1 C–C: 1.54 to 1.57", "2 C–C: 1.54 to 1.53"], "structure": {"cell_ang": [[-1.253, -1.248, 2.035], [1.253, -1.248, 2.035], [0.0, 0.832, 2.691]], "atoms_ang": ["C 0.000 0.004 -0.031", "C 0.000 -0.420 1.721"]}}, "gaps_there_on_HSE06's_mesh_eV": {"HSE06": 1.78, "r2SCAN": 1.04}, "run_times": ["r²SCAN relaxation of the crystal, in VASP (2 atoms): 60 s on 16 vCPUs (AMD EPYC).", "r²SCAN relaxations along the path, in VASP, 3 runs (2 atoms): 483 to 1,350 s each on 16 vCPUs (AMD EPYC, Intel Xeon).", "HSE06 single point at the peak, in VASP (2 atoms): 255 s on 32 vCPUs (AMD EPYC).", "r²SCAN single point at the peak, in VASP (2 atoms): 13 s on 16 vCPUs (AMD EPYC).", "r²SCAN phonons and stiffness of the unstrained crystal, in VASP (32 atoms): 606 s on 32 vCPUs (AMD EPYC).", "r²SCAN phonons and stiffness of the strained crystal, in VASP (32 atoms): 1,348 s on 32 vCPUs (AMD EPYC).", "PBEsol relaxation of the crystal, in VASP (2 atoms): 18 s on 16 vCPUs (AMD EPYC).", "PBEsol relaxations along the path, in VASP, 2 runs (2 atoms): 200 to 1,254 s each on 16 vCPUs (AMD EPYC).", "RPBE relaxation of the crystal, in VASP (2 atoms): 20 s on 16 vCPUs (AMD EPYC).", "RPBE relaxations along the path, in VASP (2 atoms): 1,237 s on 16 vCPUs (AMD EPYC)."]}